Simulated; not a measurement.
{"formula": "Hf2ZrRu3", "space_group": "P-3m1", "property": "plasma frequency and Fermi velocity", "method": {"name": "r²SCAN", "program": "The DFT code and BoltzTraP2 26.3.1", "known_error": "In our tests on 28 metals, its plasma frequencies missed the measured ones by 13% in the median and were mostly too high, most of all in the magnets Fe and FeSn, at 1.7 and 2.6 times the measured."}, "notes": ["BoltzTraP2 interpolated the bands from 13742 irreducible k-points. The sums over the Fermi surface are at 300 K, without spin–orbit coupling. The plasma frequency is Drude's, unscreened. All electrons are taken to have one mean free path λ, which isn't calculated. Correlations that make electrons heavier are left out."], "values": {"plasma_frequency_eV": 3.97, "rms_fermi_velocity_1e5_m_per_s": 7.33, "resistivity_times_mean_free_path_1e-16_ohm_m2": 23.9, "lowest_plasma_frequency_eV": 3.84, "highest_plasma_frequency_eV": 4.03, "resistivity_times_mean_free_path_along_best_axis_1e-16_ohm_m2": 23.3, "resistivity_times_mean_free_path_along_worst_axis_1e-16_ohm_m2": 25.4}, "structure": {"cell": {"a": 4.58, "c": 11.223}, "sites": [["Hf", "1a", 0, 0, 0], ["Hf", "1b", 0, 0, 0.5], ["Hf", "2d", "1/3", "2/3", 0.1655], ["Zr", "2d", "1/3", "2/3", 0.6669], ["Ru", "2c", 0, 0, 0.2488], ["Ru", "2d", "1/3", "2/3", 0.4164], ["Ru", "2d", "1/3", "2/3", 0.9175]], "relaxed_in": "r²SCAN", "starting_structure": "a guess, made by putting other elements into another crystal's structure, and relaxing or resizing it with learned potentials"}, "ground_state": {"method": "r²SCAN", "program": "dft", "energy_above_hull_meV_per_atom": 0, "magnetic_order": "none"}, "notes_on_the_results": {"notes": ["The plasma frequency is 4.03 eV in the ab plane and 3.84 along c, with a root mean square of 3.97. On their own k-mesh, these sums have 0.19 states per eV and atom at the Fermi level.", "The resistivity times λ is 23.3 × 10⁻¹⁶ Ω m² in the ab plane and 25.4 along c, with a harmonic mean of 23.9."]}, "run_times": {"this_property": ["r²SCAN single point with band energies (12 atoms, 243 k-points, bands at 54 k-points): 17 s on 4 vCPUs (AMD EPYC).", "r²SCAN single point with band energies, 31 runs (12 atoms, 243 k-points): from 11 s (bands at 119 k-points) to 50 s (bands at 1,057 k-points) on 16 vCPUs (AMD EPYC), summing to 18 min.", "BoltzTraP2, band interpolation and Boltzmann transport, 5 runs (12 atoms, 4 bands): from 5 s (54 irreducible k-points) to 35 s (2,234 irreducible k-points) on 4 vCPUs (AMD EPYC), summing to 60 s.", "BoltzTraP2, band interpolation and Boltzmann transport, 2 runs (12 atoms, 4 bands): 2.4 min (6,341 irreducible k-points) and 15 min (13,742 irreducible k-points) on 32 vCPUs (Intel Xeon).", "Together these used 14 vCPU-hours."]}}